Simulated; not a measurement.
{"title": "Ordered monolayers of R–COOH (R = biphenyl-4-yl) on bare rutile TiO₂(110)", "method": "Plane-wave PAW DFT in VASP 6.6.1, at 0 K with no vibrations. rev-vdW-DF2 relaxed the structures, and r²SCAN+rVV10, optB88-vdW and BEEF-vdW are single points on those. The three vdW-DFs use VASP's recommended PAW datasets at 500 eV, and r²SCAN+rVV10 harder ones at 600 eV. The single points have real-space projectors, a dipole correction and on a metal a finer mesh of k-points than the relaxations. Smearing is Gaussian, of 0.15 eV on a metal and otherwise 0.03, and energies are extrapolated to none. At each density, rigid molecules with extended chains were packed from random starts, the learned potential PET-MAD-S with D3 relaxed and varied the best of those, and DFT relaxed the lowest few. The free molecule is the lowest of up to four conformers, with its chain extended. A second search on the potential began from the lowest arrangements of the heads and their protons that it had found with ethyl tails.", "known_errors": "This kind of calculation missed our marks against measured monolayers, each of which was compared at its measured density, or else at the one with the lowest energy per molecule. For 33 layers the change of work function was off by 0.5 to 0.6 eV (69 to 87%, by the functional), mostly too negative, which is about as poor as guessing one value. Only 8 of those were measured from a clean face, and there rev-vdW-DF2 was off by 0.4 eV (56%). The tilts of 22 were off by 23° (109%), mostly too large. The thicknesses of 13 were off by 18%, and the densities of 18 by 19%, both mostly too small. The energies are unchecked. A second, harder search of 55 random layers found a packing over 0.1 eV lower for 3 of them, by up to 0.3 eV (16%). It moved their changes of work function, which depend strongly on the packing, by about 0.14 eV (12%) on average, and by up to 1.6 eV. Finer k-points moved 16 layers' energies by at most 0.02 eV (0.3% on average). The layer is a perfect crystal with at most three molecules in its cell, on a flat face. So small a cell can space the heads unevenly, which overstates a layer's crowding. A real layer has disordered chains, domains and pinholes, and may rebuild the face, as thiolates do on Cu, Ag and Au by binding adatoms. The search started from the stated form of the head, with acidic protons free to move, so another form may be lower. No barrier to forming the layer, or to its falling apart, was calculated. The energies leave out the entropy that a gas loses on binding, and any solvent, so they don't by themselves say which density forms. ", "face": {"name": "bare rutile TiO₂(110)", "made": "The slab was cut from the bulk crystal, with 3 trilayers, of which the lowest is held. Its back has split water, which stands in for the crystal below. It keeps the lattice constants of r²SCAN+rVV10, and was relaxed again in each layer's own cell.", "caveat": "Binding on this face swings with the number of layers. On the bare slab, split water is bound about 0.1 eV (8%) more strongly than the mean for six and seven layers, and NH₃ within 2% of it. The slab's highest filled level lies in its lower half, about 0.3 eV inside the upper half's gap."}, "molecule": {"formula": "C₁₃H₁₀O₂", "smiles": "OC(=O)c1ccc(cc1)c1ccccc1", "R": "biphenyl-4-yl"}, "equation": "R–COOH → RCOO* + H*", "notation": "* marks what is on the face, and a negative energy is downhill from the clean face and the gas. The H* is on one of the face's anions. A tilt is from the face's normal, and the thickness runs from the clean face's highest atom to each molecule's highest, both other than H, and is averaged over the cell's molecules. The change of work function is that of the vacuum level over the face, against that under the slab. It leaves out band bending.", "layers": [{"molecules_per_nm²": 5.23, "area_per_molecule_Å²": 19.1, "molecules_in_the_cell": 2, "k_points": "3×3", "energy_of_the_equation_per_molecule_eV": {"rev-vdW-DF2": -2.01, "r²SCAN+rVV10": -2.2, "optB88-vdW": -2.4, "BEEF-vdW": -1.31}, "energy_per_area_in_rev-vdW-DF2_eV_per_nm²": -10.5, "change_of_work_function_eV": {"rev-vdW-DF2": -2.5, "r²SCAN+rVV10": -2.55, "optB88-vdW": -2.51, "BEEF-vdW": -2.44}, "tilt_of_each_tail_degrees": [1, 1], "thickness_Å": 10.8, "each_molecule's_bonds_to_the_face_Å": ["O–Ti 2.06, O–Ti 2.08", "none"], "packings_relaxed_with_the_potential": 474, "DFT's_other_packings_above_it_eV_per_molecule": [0.0, 0.12], "notes_on_the_results": {"doubts": ["Not every molecule has a bond to the face, going by distances.", "Protons moved as it relaxed. In each cell the molecules have given 1 to the face, where by the equation they give 2. The values are of the relaxed structure."]}}, {"molecules_per_nm²": 3.49, "area_per_molecule_Å²": 28.7, "molecules_in_the_cell": 2, "k_points": "2×3", "energy_of_the_equation_per_molecule_eV": {"rev-vdW-DF2": -2.13, "r²SCAN+rVV10": -2.35, "optB88-vdW": -2.51, "BEEF-vdW": -1.61}, "energy_per_area_in_rev-vdW-DF2_eV_per_nm²": -7.4, "change_of_work_function_eV": {"rev-vdW-DF2": -1.73, "r²SCAN+rVV10": -1.74, "optB88-vdW": -1.74, "BEEF-vdW": -1.63}, "tilt_of_each_tail_degrees": [32, 42], "thickness_Å": 8.6, "each_molecule's_bonds_to_the_face_Å": ["O–Ti 2.05, O–Ti 2.10", "O–Ti 1.94"], "packings_relaxed_with_the_potential": 460, "DFT's_other_packings_above_it_eV_per_molecule": [0.01, 0.14]}, {"molecules_per_nm²": 2.61, "area_per_molecule_Å²": 38.3, "molecules_in_the_cell": 1, "k_points": "3×3", "energy_of_the_equation_per_molecule_eV": {"rev-vdW-DF2": -2.18, "r²SCAN+rVV10": -2.47, "optB88-vdW": -2.56, "BEEF-vdW": -1.62}, "energy_per_area_in_rev-vdW-DF2_eV_per_nm²": -5.7, "change_of_work_function_eV": {"rev-vdW-DF2": -1.46, "r²SCAN+rVV10": -1.47, "optB88-vdW": -1.46, "BEEF-vdW": -1.38}, "tilt_of_each_tail_degrees": [55], "thickness_Å": 6.5, "each_molecule's_bonds_to_the_face_Å": ["O–Ti 2.07, O–Ti 2.09"], "packings_relaxed_with_the_potential": 194, "DFT's_other_packings_above_it_eV_per_molecule": [0.02, 0.03]}], "between_the_densities": {"molecules_per_nm²_with_the_lowest_energy_per_molecule": {"rev-vdW-DF2": 2.61, "r²SCAN+rVV10": 2.61, "optB88-vdW": 2.61, "BEEF-vdW": 2.61}, "one_density_is_within_0.05_eV_of_the_lowest_in_every_method": true, "energy_of_each_added_molecule_eV": {"from 2.61 to 3.49 per nm²": {"rev-vdW-DF2": -2.0, "r²SCAN+rVV10": -2.0, "optB88-vdW": -2.3, "BEEF-vdW": -1.6}, "from 3.49 to 5.23 per nm²": {"rev-vdW-DF2": -1.8, "r²SCAN+rVV10": -1.9, "optB88-vdW": -2.2, "BEEF-vdW": -0.7}}, "note": "An added molecule's energy is a small difference between two layers, which magnifies their errors several times."}, "structure_of_one_layer": {"molecules_per_nm²": 3.49, "cell_Å": [[-8.591, 1.743, 0.0], [1.449, -6.973, 0.0], [0.0, 0.0, 42.0]], "atoms_Å": ["O -8.49 1.58 1.39 held", "H -6.45 -4.73 1.00 held", "O -4.30 0.87 2.00 held", "H -3.32 -5.46 1.43 held", "Ti -4.76 -3.49 3.27 held", "Ti -1.66 -5.23 3.27 held", "O -1.94 0.15 3.27 held", "O -2.82 -3.64 3.27 held", "O -4.30 0.87 4.54 held", "O -8.57 1.73 5.32", "Ti -4.28 0.86 6.60", "Ti -3.55 -2.63 6.51", "O -2.38 -4.21 6.55", "O -0.89 -6.26 6.54", "O -8.58 1.74 7.89", "O -4.28 0.88 8.53", "Ti -8.58 1.73 9.89", "Ti -1.65 -5.18 9.74", "O -1.94 0.13 9.87", "O -2.78 -3.65 9.79", "O -4.23 0.82 11.15", "O -4.66 -3.65 1.39 held", "H -4.07 -2.98 1.00 held", "O -0.47 -4.36 2.00 held", "H -0.94 -3.72 1.43 held", "Ti -2.38 -1.74 3.27 held", "Ti 0.72 -3.49 3.27 held", "O -6.70 -3.33 3.27 held", "O -0.44 -1.90 3.27 held", "O -0.47 -4.36 4.54 held", "O -4.75 -3.50 5.31", "Ti -0.45 -4.36 6.57", "Ti -1.17 -0.86 6.56", "O -0.01 -2.48 6.55", "O -7.10 -2.77 6.54", "O -4.74 -3.50 7.86", "O -0.43 -4.38 8.54", "Ti -4.77 -3.49 9.79", "Ti -7.83 -1.71 9.96", "O -6.67 -3.35 9.90", "O -0.45 -1.92 9.90", "O -0.46 -4.40 11.13", "O -2.28 -1.90 1.39 held", "H -1.69 -1.24 1.00 held", "O -6.68 -0.87 2.00 held", "H -7.15 -0.23 1.43 held", "Ti 0.00 0.00 3.27 held", "Ti -5.49 0.00 3.27 held", "O -4.32 -1.59 3.27 held", "O -5.20 -5.38 3.27 held", "O -6.68 -0.87 4.54 held", "O -2.36 -1.75 5.30", "Ti -6.66 -0.88 6.60", "Ti -5.94 -4.38 6.58", "O -6.22 1.01 6.56", "O -4.72 -1.03 6.55", "O -2.36 -1.75 7.85", "O -6.69 -0.87 8.54", "Ti -2.39 -1.72 9.76", "Ti -5.53 -0.05 9.88", "O -4.33 -1.58 9.74", "O -5.16 -5.38 9.88", "O -6.63 -0.90 11.08", "O -4.43 -3.35 11.81", "C -3.44 -2.77 12.38", "O -2.71 -1.86 11.83", "C -3.05 -3.24 13.74", "C -2.33 -2.42 14.61", "C -1.84 -2.93 15.81", "C -2.04 -4.28 16.14", "C -2.78 -5.09 15.27", "C -3.30 -4.57 14.09", "C -1.47 -4.85 17.39", "C -1.31 -4.06 18.54", "C -0.77 -4.59 19.71", "C -0.36 -5.93 19.75", "C -0.51 -6.72 18.61", "C -1.06 -6.19 17.44", "H -2.13 -1.38 14.33", "H -1.25 -2.28 16.46", "H -2.97 -6.13 15.52", "H -3.87 -5.21 13.40", "H -1.65 -3.02 18.53", "H -0.66 -3.96 20.59", "H 0.07 -6.35 20.66", "H -0.19 -7.77 18.62", "H -1.14 -6.82 16.55", "O 0.47 -5.49 13.22", "C 1.20 -6.50 13.01", "O 1.44 -6.97 11.83", "C 1.83 -7.24 14.14", "C 1.89 -6.69 15.43", "C 2.51 -7.39 16.46", "C 3.05 -8.68 16.24", "C 2.94 -9.23 14.95", "C 2.36 -8.52 13.91", "C 3.71 -9.43 17.33", "C 3.44 -9.16 18.68", "C 4.07 -9.87 19.70", "C 4.98 -10.88 19.40", "C 5.26 -11.17 18.07", "C 4.65 -10.45 17.04", "H 1.47 -5.70 15.61", "H 2.59 -6.92 17.43", "H 3.30 -10.24 14.75", "H 2.30 -8.96 12.92", "H 2.70 -8.39 18.94", "H 3.83 -9.64 20.75", "H 5.47 -11.44 20.20", "H 5.98 -11.95 17.81", "H 4.92 -10.67 16.01", "H -3.74 0.22 11.75", "H -0.09 -4.87 12.01"]}, "run_times": ["rev-vdW-DF2 relaxation of a molecule in VASP, with the learned potential PET-MAD-S choosing the steps, 2 runs (25 atoms): 323 to 347 s each on 32 vCPUs (AMD EPYC).", "single points of a molecule in VASP, in rev-vdW-DF2, optB88-vdW, BEEF-vdW (25 atoms): 504 s on 32 vCPUs (AMD EPYC).", "single points of a molecule in VASP, in r²SCAN+rVV10 (25 atoms): 459 s on 32 vCPUs (AMD EPYC).", "search over packings with the learned potential PET-MAD-S and D3, 12 runs (64 to 113 atoms): 896 to 1,555 s each on 32 vCPUs (AMD EPYC, Intel Xeon).", "rev-vdW-DF2 relaxation in VASP, with the learned potential PET-MAD-S choosing the steps, 12 runs (63 to 113 atoms): 594 to 2,637 s each on 32 vCPUs (AMD EPYC, Intel Xeon).", "rev-vdW-DF2 relaxation in VASP, with the learned potential PET-MAD-S choosing the steps, 4 runs (42 atoms): 548 to 1,890 s each on 16 vCPUs (AMD EPYC, Intel Xeon).", "single points in VASP, in rev-vdW-DF2, optB88-vdW, BEEF-vdW, 4 runs (63 to 113 atoms): 473 to 1,568 s each on 32 vCPUs (AMD EPYC).", "single points in VASP, in r²SCAN+rVV10, 6 runs (42 to 113 atoms): 813 to 2,686 s each on 32 vCPUs (AMD EPYC, Intel Xeon).", "single points in VASP, in rev-vdW-DF2, with spin, 3 runs (67 to 113 atoms): 408 to 705 s each on 32 vCPUs (AMD EPYC).", "single points in VASP, in rev-vdW-DF2, optB88-vdW, BEEF-vdW, 2 runs (42 atoms): 623 to 627 s each on 16 vCPUs (AMD EPYC).", "search over packings with the learned potential PET-MAD-S and D3, 6 runs (53 to 67 atoms): 231 to 487 s each on 16 vCPUs (AMD EPYC, Intel Xeon)."]}